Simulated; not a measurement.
{"series": "Wet etching by two HF, with 3 further water molecules: Si–OSiH₃, with F or CH₃ on the centre", "what_changes": "the number of CH₃ groups on the centre", "about": "These values are gathered from the members' own records, and the series may have further members that aren't given here. A pair of members is compared in the methods that have both. The methods disagree on it if two put it in opposite orders, each by more than any stated margin, and it's otherwise too close to tell if one is within that margin. Signs are counted likewise. A percentage is null where the mean size is within the margin. Agreement between methods doesn't show that they're right.", "quantities": [{"quantity": "the free-energy barrier at 25 °C, in kJ/mol, as the largest rise from the separate reactants, their complex or an intermediate", "methods_and_checks": ["Each cluster is a free molecule, whose name gives the bond that breaks after a dash, or as atoms 1 and 2 of its SMILES, and one step's rate isn't a film's etch rate. The functionals' values are def2-TZVPD single points by PySCF 2.15.1, in SMD water unless another continuum is named, on B3LYP-D4's structures, which a learned potential proposed, and with B3LYP-D4's vibrations. Any CCSD(T) is Psi4 1.11's DLPNO, with MP2's correction to the basis limit and ωB97M-V's solvation. The separate reactants are the cluster alone, and the etchant with its waters, each at 1 mol/L but for water, which is pure. Every method's barrier is along the path whose top is the lowest found by ωB97M-V, though it may start from a minimum beside that path, and every method's highest free energy is on that same path, which needn't be the lowest by the other methods. These calculations missed their check against measurements. ωB97M-V's barriers are 13 kJ/mol (17%) off on average for molecules in water, and order 49 of 53 clearly different pairs rightly, but its differences are about as far off as the measured ones are large. Against films' etch rates it's 27 kJ/mol (30%) off for Si, Ge and their compounds, and 44 (54%) too low for metals' oxides. It orders only 24 of 35 clear pairs of films rightly, and wrongly makes nitride faster than silica in dilute HF, and Ge slower than Si in H₂O₂.", "The etchant's parts start together, and the cost of bringing them together from a dilute bath is left out."], "members": [{"member": "SiF₃–OSiH₃", "note": "Associative. Its zero leaves out the coming together of HF and HF from a dilute bath, whose free energy is +4 kJ/mol by ωB97M-V at 1 mol/L, from three waters round each.", "ωB97M-V": 28.5, "PBE0-D3(BJ)": 39.5, "r²SCAN-D4": 22.1, "LC-ωPBE-D3(BJ)": 31.7, "CCSD(T)": 42.3, "ωB97M-V in C-PCM": 51.3}, {"member": "Si(CH₃)₃–OSiH₃", "note": "Direct. Its zero leaves out the coming together of HF and HF from a dilute bath, whose free energy is +4 kJ/mol by ωB97M-V at 1 mol/L, from three waters round each.", "ωB97M-V": 88.3, "PBE0-D3(BJ)": 93.6, "r²SCAN-D4": 84.5, "LC-ωPBE-D3(BJ)": 91.9, "ωB97M-V in C-PCM": 100.8}], "agreement": {"margin": 4.0, "all methods": {"on_each_member's_sign": {"agree": 2, "disagree": 0}, "on_each_pair's_order": {"agree": 1, "disagree": 0}}, "PBE0-D3(BJ) against ωB97M-V": {"on_each_member's_sign": {"agree": 2, "disagree": 0}, "on_each_pair's_order": {"agree": 1, "disagree": 0}, "mean_difference": 8.15, "mean_absolute_difference_as_percent_of_the_mean_size": 14.0, "mean_absolute_difference_in_changes_between_members_as_percent_of_their_mean_size": 9.5}, "r²SCAN-D4 against ωB97M-V": {"on_each_member's_sign": {"agree": 2, "disagree": 0}, "on_each_pair's_order": {"agree": 1, "disagree": 0}, "mean_difference": -5.1, "mean_absolute_difference_as_percent_of_the_mean_size": 8.7, "mean_absolute_difference_in_changes_between_members_as_percent_of_their_mean_size": 4.3}, "LC-ωPBE-D3(BJ) against ωB97M-V": {"on_each_member's_sign": {"agree": 2, "disagree": 0}, "on_each_pair's_order": {"agree": 1, "disagree": 0}, "mean_difference": 3.4, "mean_absolute_difference_as_percent_of_the_mean_size": 5.8, "mean_absolute_difference_in_changes_between_members_as_percent_of_their_mean_size": 0.7}, "ωB97M-V in C-PCM against ωB97M-V": {"on_each_member's_sign": {"agree": 2, "disagree": 0}, "on_each_pair's_order": {"agree": 1, "disagree": 0}, "mean_difference": 17.6, "mean_absolute_difference_as_percent_of_the_mean_size": 30.2, "mean_absolute_difference_in_changes_between_members_as_percent_of_their_mean_size": 17.2}}}, {"quantity": "the path's highest free energy above the separate reactants at 25 °C, in kJ/mol", "methods_and_checks": ["Each cluster is a free molecule, whose name gives the bond that breaks after a dash, or as atoms 1 and 2 of its SMILES, and one step's rate isn't a film's etch rate. The functionals' values are def2-TZVPD single points by PySCF 2.15.1, in SMD water unless another continuum is named, on B3LYP-D4's structures, which a learned potential proposed, and with B3LYP-D4's vibrations. Any CCSD(T) is Psi4 1.11's DLPNO, with MP2's correction to the basis limit and ωB97M-V's solvation. The separate reactants are the cluster alone, and the etchant with its waters, each at 1 mol/L but for water, which is pure. Every method's barrier is along the path whose top is the lowest found by ωB97M-V, though it may start from a minimum beside that path, and every method's highest free energy is on that same path, which needn't be the lowest by the other methods. These calculations missed their check against measurements. ωB97M-V's barriers are 13 kJ/mol (17%) off on average for molecules in water, and order 49 of 53 clearly different pairs rightly, but its differences are about as far off as the measured ones are large. Against films' etch rates it's 27 kJ/mol (30%) off for Si, Ge and their compounds, and 44 (54%) too low for metals' oxides. It orders only 24 of 35 clear pairs of films rightly, and wrongly makes nitride faster than silica in dilute HF, and Ge slower than Si in H₂O₂.", "The etchant's parts start together, and the cost of bringing them together from a dilute bath is left out."], "members": [{"member": "SiF₃–OSiH₃", "ωB97M-V": 28.5, "PBE0-D3(BJ)": 39.5, "r²SCAN-D4": 22.1, "LC-ωPBE-D3(BJ)": 31.7, "CCSD(T)": 42.3, "ωB97M-V in C-PCM": 51.3}, {"member": "Si(CH₃)₃–OSiH₃", "ωB97M-V": 88.3, "PBE0-D3(BJ)": 93.6, "r²SCAN-D4": 84.5, "LC-ωPBE-D3(BJ)": 91.9, "ωB97M-V in C-PCM": 100.8}], "agreement": {"margin": 4.0, "all methods": {"on_each_member's_sign": {"agree": 2, "disagree": 0}, "on_each_pair's_order": {"agree": 1, "disagree": 0}}, "PBE0-D3(BJ) against ωB97M-V": {"on_each_member's_sign": {"agree": 2, "disagree": 0}, "on_each_pair's_order": {"agree": 1, "disagree": 0}, "mean_difference": 8.15, "mean_absolute_difference_as_percent_of_the_mean_size": 14.0, "mean_absolute_difference_in_changes_between_members_as_percent_of_their_mean_size": 9.5}, "r²SCAN-D4 against ωB97M-V": {"on_each_member's_sign": {"agree": 2, "disagree": 0}, "on_each_pair's_order": {"agree": 1, "disagree": 0}, "mean_difference": -5.1, "mean_absolute_difference_as_percent_of_the_mean_size": 8.7, "mean_absolute_difference_in_changes_between_members_as_percent_of_their_mean_size": 4.3}, "LC-ωPBE-D3(BJ) against ωB97M-V": {"on_each_member's_sign": {"agree": 2, "disagree": 0}, "on_each_pair's_order": {"agree": 1, "disagree": 0}, "mean_difference": 3.4, "mean_absolute_difference_as_percent_of_the_mean_size": 5.8, "mean_absolute_difference_in_changes_between_members_as_percent_of_their_mean_size": 0.7}, "ωB97M-V in C-PCM against ωB97M-V": {"on_each_member's_sign": {"agree": 2, "disagree": 0}, "on_each_pair's_order": {"agree": 1, "disagree": 0}, "mean_difference": 17.6, "mean_absolute_difference_as_percent_of_the_mean_size": 30.2, "mean_absolute_difference_in_changes_between_members_as_percent_of_their_mean_size": 17.2}}}]}